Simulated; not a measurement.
{"formula": "AuSiF6", "space_group": "P-1", "property": "orbital make-up of the electronic states", "method": {"name": "r²SCAN, with Löwdin's projections of the states", "program": "our DFT code", "known_error": "In our tests on 61 crystals, our DFT code and VASP agreed within 0.05 eV on a centre and 1 point on a share nine times in ten, but another choice of orbitals often changes a share by 10 to 60% of itself, and typically moves a centre by 0.1 eV, or by 0.3 for an early metal's d and 0.7 for a metal's p."}, "notes": ["Our DFT code projects the states on free atoms' orbitals, made orthogonal by Löwdin's method, and our own script averages over energy, so counts and shares are approximate.", "A shell's centre is the mean energy of the middle 80% of its filled states, over all its element's atoms, and its marks are the means around their 10% and 90% points. Its count includes its share of the bonds, so a formally empty shell has one too.", "What a shell has below the lowest energy that is counted, as in the 2s bands of N, O and F, is left out, so its count can be short.", "Energies are from the valence-band top, and states are counted down to −12 eV. A shell may have gaps between its marks, so its centre is a mean and needn't be a level. Weight in a distant band can pull a mark far out, and the centre too.", "The shares of the highest filled and the lowest empty state are means over any states that are degenerate with them. Those within 0.3 eV can differ, since a flatter band nearby can outweigh that state.", "The rest of the states lies in shells that aren't named, such as most elements' outer s, or in no orbital, as between the atoms. Most metals' empty p shells aren't projected on, so their neighbours' counts and shares take in part of that weight.", "These states are calculated without spin–orbit coupling, which would split Au 5d.", "The remaining notes are on the crystal's structure and ground state.", "With spin–orbit coupling a gap in r²SCAN is usually too narrow, so it needn't be nearer the real one than the gap without.", "r²SCAN can choose the wrong magnetic order, or give one to a crystal that really has none."], "caution": "The crystal's structure or ground state is in some doubt; see the notes after the results.", "structure": {"cell": {"a": 4.813, "b": 5.432, "c": 5.123, "alpha": 66.88, "beta": 89.76, "gamma": 58.04}, "sites": [["Au", "1a", 0, 0, 0], ["Si", "1f", 0.5, 0, 0.5], ["F", "2i", 0.1296, 0.1753, 0.2501], ["F", "2i", 0.2623, 0.1602, 0.7162], ["F", "2i", 0.4837, 0.3345, 0.3256]], "relaxed_in": "r²SCAN", "starting_structure": "a guess, made by putting other elements into a known structure and scaling its cell"}, "values": {"filled_shells": {"Au 5d": {"electrons_per_atom": 9.2, "centre_eV": -1.77, "lower_mark_eV": -5.0, "upper_mark_eV": -0.4}, "Si 3p": {"electrons_per_atom": 0.6, "centre_eV": -5.87, "lower_mark_eV": -6.9, "upper_mark_eV": -3.3}, "F 2p": {"electrons_per_atom": 5.6, "centre_eV": -3.79, "lower_mark_eV": -6.6, "upper_mark_eV": -1.7}}, "shares_within_0.3_eV_of_the_valence_band_top_percent": {"Au 5d": 53, "F 2p": 44, "the rest": 3}, "shares_within_0.3_eV_of_the_conduction_band_bottom_percent": {"Au 5d": 68, "F 2p": 28, "the rest": 4}, "shares_of_the_highest_filled_state_percent": {"Au 5d": 52, "F 2p": 45, "the rest": 3}, "shares_of_the_lowest_empty_state_percent": {"Au 5d": 68, "F 2p": 28, "the rest": 4}}, "ground_state": {"method": "r²SCAN", "program": "our DFT code", "energy_above_hull_meV_per_atom": 54, "magnetic_order": "antiferromagnetic"}, "notes_on_the_results": {"notes": ["The remaining notes are on the crystal's structure and ground state.", "The crystal's relaxation moved far from the starting structure.", "Without a U, the gap in r²SCAN of a compound with moments on an open d shell can be several times too narrow."]}, "run_times": {"this_property": ["Our DFT code, r²SCAN single point with density of states (16 atoms, 90 k-points, 1,001-point k-mesh for the density of states, spin-polarised): 48 s on 16 vCPUs (AMD EPYC)."]}}